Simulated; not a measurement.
{"material": "I4/mmm Pt₂Si(100) on I4/mmm SnF₄(001)", "family": "metals on semiconductors and insulators", "design": {"substrate": "SnF4", "film": "Pt2Si", "fit": 1}, "method": "One abrupt interface between two stoichiometric slabs in vacuum, at 0 K, with the film strained to the substrate. Indices are on the axes of each space group's standard setting. Each crystal was relaxed beforehand in r²SCAN+rVV10 in VASP. The learned potential PET-MAD ranked its faces and endings, and with D3 chose the arrangement, and but for magnetic metals and some other magnets set the film's thinning and inner displacements and each slab's far face, which DFT holds as they are. r²SCAN+rVV10 in our DFT code (PAW, 480 eV, dipole correction) relaxed up to 6 Å on each side of the interface, and the same atoms of each slab alone, for up to three pairs of endings. The values are those of the pair with the highest work of separation less the cost of its two cuts, which is the potential's less what the bare slabs gain in DFT. Band edges are those of the unstrained bulk crystals in HSE06, plus any spin–orbit shift from r²SCAN in VASP, lined up by the atoms' potentials in each slab's middle, and followed to the interface along any field there.", "check_against_measurements": {"summary": "The barriers were compared with published measurements on 249 pairs, whatever face was measured and with a pair's two barriers related by its measured gap, and were 0.45 eV off for electrons and 0.53 for holes (root mean square), with the largest misses on wide gaps. Their differences between two substrates under one metal beat predicting none, though for electrons only narrowly without the gaps of over 5 eV, but those between two metals on one substrate didn't: they were 0.44 eV off against 0.38, though 70% of those measured at 0.2 eV or more had the right sign. The works were compared with those of 62 pairs, mostly from liquid drops on ceramics or glass and then raised by 28% (the median by which the solid metals' calculated surface energies exceed their liquids' measured surface tensions), and were 0.76 J/m² too high on average, most of all on nitrides, SiC and diamond, and their differences were worse than predicting none (1.04 against 0.54 J/m²). The dipole is unchecked. Where two metals' barriers were calculated to differ by 0.65 eV or more, the measured difference was typically a third of that, so a ranking of metals is the calculation's, and may not hold in real contacts. The 25 electron barriers that were calculated at 0.6 eV or less, with 1.5 eV or more for holes, were 0.5 eV too low on average. About a fifth of the library was added after this comparison: most of its magnets, ordered alloys and semimetals, every crystal of over 24 atoms, and those with Pr, Nd or a noble gas. Eleven electron barriers with those metals, seven of them Cr's, were then 0.77 eV off, or 0.43 without Cr on BN, which was 2.2 eV too low. Three more were stopped unfinished.", "properties": {"electron barrier": {"bar": "missed, with an error in a change of substrate of 0.63 eV, against a bar of 0.40 and 1.31 for predicting no change", "least_change_taken_as_resolved": "0.65 eV"}, "hole barrier": {"bar": "missed, with an error in a change of substrate of 0.80 eV, against a bar of 0.40 and 1.71 for predicting no change", "least_change_taken_as_resolved": "0.8 eV"}}, "failed": {"a barrier's change between two metals on one substrate": "an error of 0.44 eV, against a bar of 0.40 and 0.38 for predicting no change", "work of separation": "an error in a change of 1.04 J/m², against a bar of 0.45 and 0.54 for predicting no change"}}, "known_limit": "Against measurements of liquid metals on crystals with a gap, this method's works of separation did worse than predicting no change. They are those of ideal, clean faces, and can be many times the measured ones, above all on diamond, SiC and nitrides. Our DFT code often warns that a k-mesh, which is shifted off Γ, lacks the crystal's symmetry. For 107 bulk crystals with that warning, the HSE06 gaps were within 0.1 eV of VASP's. Its effect on the slabs is untested.", "warnings": ["Nothing tests how far the two crystals would react in time, or whether this interface could be grown. Other faces, endings or oxygen contents can give very different values."], "caution": "Some of these results are doubtful; see the notes after them.", "substrate": {"formula": "SnF4", "space_group": "I4/mmm", "lattice_lengths_A": [4.065, 4.065, 7.606], "face": "(001)", "cells_in_the_ending": 1, "outer_planes_before_relaxing": "F, SnF₂ at 1.9 Å", "on_the_relaxed_bare_face": "each element's outermost atom lies at a depth of 0.0 Å for F and 1.9 Å for Sn", "hse06_gap_eV": 5.54, "r2scan_rvv10_gap_without_spin_orbit_coupling_eV": 4.07, "spin_orbit_coupling_included": true, "bare_ionisation_energy_eV": 12.5, "bare_electron_affinity_eV": 6.95}, "film": {"formula": "Pt2Si", "space_group": "I4/mmm", "lattice_lengths_A": [3.938, 3.938, 5.954], "face": "(100)", "cells_in_the_ending": 1, "outer_planes_before_relaxing": "Pt₂Si, Pt₂Si at 2.0 Å", "on_the_relaxed_bare_face": "each element's outermost atom lies at a depth of 0.0 Å for Si and 0.1 Å for Pt", "note": "The lattice lengths are the unstrained crystal's, and the bare levels the strained film's.", "bare_work_function_eV": 5.29}, "fit": "2 cells of Pt₂Si(100) on 3 of SnF₄(001), with [010] along [100], in 49.6 Å² and 111 atoms; the film is strained by +3.2% and +2.4% in the plane and −3.6% along its normal", "values": {"electron_barrier_eV": 0.05, "hole_barrier_eV": 5.5, "work_of_separation_J_per_m2": 0.32, "shortest_distance_across_A": 2.56, "interface_dipole_eV": -1.71}, "standard_errors": {"electron_barrier_eV": 0.2, "hole_barrier_eV": 0.2, "interface_dipole_eV": 0.2}, "definitions": {"electron_barrier_eV": "The substrate's conduction edge less the Fermi level.", "hole_barrier_eV": "The Fermi level less the substrate's valence edge.", "work_of_separation_J_per_m2": "The energy to part the interface into two relaxed slabs, with the film still strained.", "shortest_distance_across_A": "The shortest distance between an atom of the substrate and one of the film.", "interface_dipole_eV": "How far joining raises the film's levels against the substrate's, from where a common vacuum level puts them.", "standard_errors": "Rough allowances for tied endings, a field in a slab, charge in r²SCAN's bands or a semimetal's gap on the k-mesh. They aren't statistical, and leave out the method's own error."}, "search": ["the learned potential PET-MAD, with D3's dispersion, relaxed 32 placings, and has a work of separation of 0.53 J/m² for this one", "SnF₄ ends, before relaxing and in one cell of its face, in F, SnF₂ at 1.9 Å", "Pt₂Si ends, before relaxing and in one cell of its face, in Pt₂Si, Pt₂Si at 2.0 Å"], "other_endings": [], "bonding": "shortest distance across 2.56 Å (Pt–F, the film's atom first); contacts within 1.17 times their covalent radii and 0.7 Å of both atoms' shortest: none", "structure": {"cell_A": [[4.065, 0.0, 0.0], [0.0, 12.194, 0.0], [0.0, 0.0, 44.8]], "symbols": "F Sn F F F F Sn F F F F Sn F F F F Sn F F F F Sn F F F F Sn F F F F Sn F F F F Sn F F F F Sn F F F F Sn F F F F Sn F F F F Sn F F F F Sn F F F F Sn F F F F Sn F F F Pt Pt Si Pt Pt Si Pt Pt Si Pt Pt Si Pt Pt Si Pt Pt Si Pt Pt Si Pt Pt Si Pt Pt Si Pt Pt Si Pt Pt Si Pt Pt Si", "substrate_atoms": 75, "positions_from_the_learned_potential_A": [[4.05, 0.0, 6.91], [4.06, 12.19, 8.79], [4.06, 2.03, 8.78], [2.03, 12.19, 8.78], [4.06, 4.07, 10.68], [2.03, 2.03, 10.81], [2.03, 2.03, 12.71], [2.03, 0.0, 12.71], [0.0, 2.03, 12.71], [2.03, 2.03, 14.61], [0.0, 0.0, 14.61], [0.0, 0.0, 16.51], [0.0, 2.03, 16.51], [2.03, 0.0, 16.51], [4.06, 4.06, 18.41], [2.03, 2.03, 18.41], [2.03, 2.03, 20.31], [2.03, 0.0, 20.31], [0.0, 2.03, 20.31], [2.04, 2.03, 22.23], [0.0, 0.01, 22.33], [0.02, 0.02, 24.21], [0.01, 2.06, 24.33], [2.05, 0.02, 24.33], [0.03, 4.2, 25.98], [4.05, 4.07, 6.91], [4.06, 4.06, 8.79], [4.06, 6.09, 8.78], [2.03, 4.06, 8.78], [4.06, 8.13, 10.68], [2.03, 6.1, 10.81], [2.03, 6.1, 12.71], [2.03, 4.06, 12.71], [0.0, 6.1, 12.71], [2.03, 6.1, 14.61], [0.0, 4.06, 14.61], [0.0, 4.06, 16.51], [0.0, 6.1, 16.51], [2.03, 4.06, 16.51], [4.06, 8.13, 18.41], [2.03, 6.1, 18.41], [2.03, 6.1, 20.31], [2.03, 4.06, 20.31], [0.0, 6.1, 20.31], [2.03, 6.11, 22.23], [0.0, 4.02, 22.19], [0.02, 4.08, 24.07], [0.01, 6.11, 24.12], [2.05, 4.05, 24.23], [0.03, 8.01, 25.97], [4.05, 8.13, 6.91], [4.06, 8.13, 8.79], [4.06, 10.16, 8.78], [2.03, 8.13, 8.78], [4.06, 0.0, 10.68], [2.03, 10.16, 10.81], [2.03, 10.16, 12.71], [2.03, 8.13, 12.71], [0.0, 10.16, 12.71], [2.03, 10.16, 14.61], [0.0, 8.13, 14.61], [0.0, 8.13, 16.51], [0.0, 10.16, 16.51], [2.03, 8.13, 16.51], [4.06, 12.19, 18.41], [2.03, 10.16, 18.41], [2.03, 10.16, 20.31], [2.03, 8.13, 20.31], [0.0, 10.16, 20.31], [2.03, 10.16, 22.23], [0.01, 8.18, 22.18], [0.03, 8.14, 24.06], [0.02, 10.17, 24.33], [2.06, 8.15, 24.22], [0.02, 0.04, 26.12], [2.22, 1.26, 37.81], [2.23, 10.71, 37.82], [0.19, 12.08, 37.89], [0.2, 10.49, 35.98], [0.19, 1.48, 35.98], [2.23, 2.94, 36.11], [2.23, 1.39, 34.12], [2.23, 10.58, 34.12], [0.2, 12.08, 34.12], [0.2, 10.59, 32.2], [0.19, 1.39, 32.2], [2.23, 2.9, 32.23], [2.22, 1.36, 30.32], [2.22, 10.65, 30.33], [0.19, 12.1, 30.1], [0.19, 10.25, 28.53], [0.19, 1.74, 28.51], [2.23, 3.03, 28.5], [2.22, 7.36, 37.81], [2.23, 4.61, 37.82], [0.19, 5.99, 37.89], [0.2, 4.4, 35.98], [0.19, 7.57, 35.98], [2.23, 9.04, 36.11], [2.23, 7.49, 34.12], [2.23, 4.48, 34.12], [0.2, 5.99, 34.12], [0.19, 4.39, 32.25], [0.2, 7.58, 32.26], [2.23, 9.07, 32.22], [2.23, 7.43, 30.4], [2.23, 4.52, 30.4], [0.19, 5.98, 30.35], [0.2, 4.51, 28.5], [0.2, 7.47, 28.51], [2.22, 8.95, 28.52]], "relaxed_positions_A": [[4.05, 0.0, 6.91], [4.06, 12.19, 8.79], [4.06, 2.03, 8.78], [2.03, 12.19, 8.78], [4.06, 4.07, 10.68], [2.03, 2.03, 10.81], [2.03, 2.03, 12.71], [2.03, 0.0, 12.71], [0.0, 2.03, 12.71], [2.03, 2.03, 14.61], [0.0, 0.0, 14.61], [0.0, 0.0, 16.51], [0.0, 2.03, 16.51], [2.03, 0.0, 16.51], [4.06, 4.06, 18.41], [2.03, 2.03, 18.41], [2.03, 2.03, 20.31], [2.03, 0.0, 20.31], [0.0, 2.03, 20.31], [2.03, 2.02, 22.21], [0.01, 0.0, 22.34], [0.01, 0.0, 24.24], [0.01, 2.05, 24.31], [2.04, 0.0, 24.31], [0.01, 4.27, 25.96], [4.05, 4.07, 6.91], [4.06, 4.06, 8.79], [4.06, 6.09, 8.78], [2.03, 4.06, 8.78], [4.06, 8.13, 10.68], [2.03, 6.1, 10.81], [2.03, 6.1, 12.71], [2.03, 4.06, 12.71], [0.0, 6.1, 12.71], [2.03, 6.1, 14.61], [0.0, 4.06, 14.61], [0.0, 4.06, 16.51], [0.0, 6.1, 16.51], [2.03, 4.06, 16.51], [4.06, 8.13, 18.41], [2.03, 6.1, 18.41], [2.03, 6.1, 20.31], [2.03, 4.06, 20.31], [0.0, 6.1, 20.31], [2.03, 6.1, 22.21], [0.01, 4.01, 22.17], [0.01, 4.07, 24.06], [0.01, 6.1, 24.01], [2.04, 4.04, 24.17], [0.01, 7.93, 25.95], [4.05, 8.13, 6.91], [4.06, 8.13, 8.79], [4.06, 10.16, 8.78], [2.03, 8.13, 8.78], [4.06, 0.0, 10.68], [2.03, 10.16, 10.81], [2.03, 10.16, 12.71], [2.03, 8.13, 12.71], [0.0, 10.16, 12.71], [2.03, 10.16, 14.61], [0.0, 8.13, 14.61], [0.0, 8.13, 16.51], [0.0, 10.16, 16.51], [2.03, 8.13, 16.51], [4.06, 12.19, 18.41], [2.03, 10.16, 18.41], [2.03, 10.16, 20.31], [2.03, 8.13, 20.31], [0.0, 10.16, 20.31], [2.04, 10.17, 22.21], [0.01, 8.19, 22.16], [0.01, 8.13, 24.05], [0.01, 10.15, 24.3], [2.04, 8.16, 24.16], [0.01, -0.0, 26.15], [2.22, 1.27, 37.83], [2.22, 10.72, 37.84], [0.19, 12.09, 37.91], [0.19, 10.5, 36.0], [0.19, 1.48, 36.0], [2.23, 2.94, 36.13], [2.22, 1.4, 34.14], [2.23, 10.58, 34.14], [0.19, 12.09, 34.14], [0.19, 10.6, 32.21], [0.19, 1.38, 32.2], [2.23, 2.9, 32.24], [2.22, 1.36, 30.34], [2.22, 10.64, 30.34], [0.19, 12.1, 30.11], [0.19, 10.17, 28.58], [0.19, 1.82, 28.56], [2.22, 3.07, 28.45], [2.22, 7.36, 37.83], [2.22, 4.62, 37.84], [0.19, 5.99, 37.91], [0.19, 4.4, 36.0], [0.19, 7.58, 36.0], [2.23, 9.04, 36.13], [2.22, 7.5, 34.14], [2.23, 4.49, 34.14], [0.19, 5.99, 34.14], [0.19, 4.4, 32.26], [0.19, 7.58, 32.26], [2.23, 9.09, 32.23], [2.23, 7.45, 30.4], [2.23, 4.52, 30.4], [0.19, 5.99, 30.4], [0.2, 4.58, 28.5], [0.2, 7.41, 28.5], [2.22, 8.92, 28.47]], "largest_force_eV_per_A": 0.023}, "notes_on_the_results": {"warnings": ["The Fermi level has reached r²SCAN's own conduction band, whose carriers hold it back, so the barriers are less sure. The edges are read just behind the relaxed atoms."]}, "run_times": ["structure search with the learned potential PET-MAD and D3 (111 atoms): 494 s on 16 vCPUs (AMD EPYC).", "r²SCAN+rVV10 potentials and edges of a bulk crystal in our DFT code (5 atoms): 5 s on 16 vCPUs (AMD EPYC).", "HSE06 band edges of a bulk crystal in our DFT code (5 atoms): 6 s on 16 vCPUs (AMD EPYC).", "r²SCAN+rVV10 relaxation of a slab in our DFT code, 3 runs (36 to 111 atoms): 64 to 204 s each on 16 vCPUs (AMD EPYC, Intel Xeon).", "r²SCAN+rVV10 single point of a slab in our DFT code, 3 runs (36 to 111 atoms): 41 to 347 s each on 16 vCPUs (AMD EPYC, Intel Xeon)."]}